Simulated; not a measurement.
{"material": "Pm-3m ScAl₃(111) on I4/m CsAgO(101)", "family": "metals on semiconductors and insulators", "design": {"substrate": "CsAgO", "film": "ScAl3", "fit": 1}, "method": "One abrupt interface between two stoichiometric slabs in vacuum, at 0 K, with the film strained to the substrate. Each crystal was relaxed beforehand in r²SCAN+rVV10 in VASP. The learned potential PET-MAD ranked its faces and endings, and with D3 chose the arrangement, and but for a ferromagnet set the film's thinning and inner displacements and each slab's far face, which DFT holds as they are. r²SCAN+rVV10 in our DFT code (PAW, 480 eV, dipole correction) relaxed up to 6 Å on each side of the interface, and the same atoms of each slab alone, for up to three pairs of endings. The values are those of the pair with the highest work of separation less what its two cuts cost in the potential. Band edges are those of the unstrained bulk crystals in HSE06, plus any spin–orbit shift from r²SCAN in VASP, lined up by the atoms' potentials in each slab's middle, and followed to the interface along any field there.", "check_against_measurements": {"summary": "The barriers were compared with published measurements on 249 pairs, whatever face was measured and with a pair's two barriers related by its measured gap, and were 0.45 eV off for electrons and 0.53 for holes (root mean square), with the largest misses on wide gaps. Their differences between two substrates under one metal beat predicting none, though for electrons only narrowly without the gaps of over 5 eV, but those between two metals on one substrate didn't: they were 0.44 eV off against 0.38, though 70% of those measured at 0.2 eV or more had the right sign. The works were compared with those of 62 pairs, mostly from liquid drops on ceramics or glass and then raised by 28% (the median by which the solid metals' calculated surface energies exceed their liquids' measured surface tensions), and were 0.76 J/m² too high on average, most of all on nitrides, SiC and diamond, and their differences were worse than predicting none (1.04 against 0.54 J/m²). The dipole is unchecked. Where two metals' barriers were calculated to differ by 0.65 eV or more, the measured difference was typically a third of that, so a ranking of metals is the calculation's, and may not hold in real contacts. The 25 electron barriers that were calculated at 0.6 eV or less, with 1.5 eV or more for holes, were 0.5 eV too low on average. About a fifth of the library was added after this comparison: most of its magnets, ordered alloys and semimetals, every crystal of over 24 atoms, and those with Pr, Nd or a noble gas. Eleven electron barriers with those metals, seven of them Cr's, were then 0.77 eV off, or 0.43 without Cr on BN, which was 2.2 eV too low. Three more were stopped unfinished.", "properties": {"electron barrier": {"bar": "missed, with an error in a change of substrate of 0.63 eV, against a bar of 0.40 and 1.31 for predicting no change", "least_change_taken_as_resolved": "0.65 eV"}, "hole barrier": {"bar": "missed, with an error in a change of substrate of 0.80 eV, against a bar of 0.40 and 1.71 for predicting no change", "least_change_taken_as_resolved": "0.8 eV"}}, "failed": {"a barrier's change between two metals on one substrate": "an error of 0.44 eV, against a bar of 0.40 and 0.38 for predicting no change", "work of separation": "an error in a change of 1.04 J/m², against a bar of 0.45 and 0.54 for predicting no change"}}, "warnings": ["Nothing tests whether the two crystals would react, or whether this interface could be grown. Other faces, endings or oxygen contents can give very different values."], "caution": "Some of these results are doubtful; see the notes after them.", "substrate": {"formula": "CsAgO", "space_group": "I4/m", "lattice_lengths_A": [10.12, 10.12, 6.149], "face": "(101)", "cells_in_the_ending": 1, "outer_planes_before_relaxing": "Cs, O at 1.1 Å, CsAg₂ at 1.8 Å, O₂ at 2.6 Å", "hse06_gap_eV": 2.73, "spin_orbit_coupling_included": true, "bare_ionisation_energy_eV": 3.46, "bare_electron_affinity_eV": 0.73}, "film": {"formula": "ScAl3", "space_group": "Pm-3m", "lattice_lengths_A": [4.079, 4.079, 4.079], "face": "(111)", "cells_in_the_ending": 1, "outer_planes_before_relaxing": "ScAl₃, ScAl₃ at 2.4 Å", "bare_work_function_eV": 4.35}, "fit": "4 cells of ScAl₃(111) on 2 of CsAgO(101), with [1-21] along [010], in 119.8 Å² and 176 atoms; the film is strained by +2.6% and +1.3% in the plane and −0.7% along its normal", "values": {"electron_barrier_eV": 0.44, "hole_barrier_eV": 2.3, "work_of_separation_J_per_m2": 1.21, "shortest_distance_across_A": 1.76, "interface_dipole_eV": 3.19}, "standard_errors": {}, "definitions": {"electron_barrier_eV": "The substrate's conduction edge less the Fermi level.", "hole_barrier_eV": "The Fermi level less the substrate's valence edge.", "work_of_separation_J_per_m2": "The energy to part the interface into two relaxed slabs, with the film still strained.", "shortest_distance_across_A": "The shortest distance between an atom of the substrate and one of the film.", "interface_dipole_eV": "How far joining raises the film's levels against the substrate's, from where a common vacuum level puts them."}, "search": ["the learned potential PET-MAD, with D3's dispersion, relaxed 32 placings of 2 pairs of endings, and has a work of separation of 0.87 J/m² for this one", "CsAgO ends, before relaxing and in one cell of its face, in Cs, O at 1.1 Å, CsAg₂ at 1.8 Å, O₂ at 2.6 Å", "ScAl₃ ends, before relaxing and in one cell of its face, in ScAl₃, ScAl₃ at 2.4 Å"], "other_endings": ["in the same DFT with CsAgO ending in another arrangement of the same planes, which ranks 1.00 J/m² behind: electron barrier 1.91 eV, hole barrier 0.82 eV, dipole +1.71 eV and work of separation 0.21 J/m²"], "bonding": "shortest distance across 1.76 Å (Al–O, the film's atom first); contacts within 1.17 times their covalent radii and 0.7 Å of both atoms' shortest: Al–O 2.5 per nm² at 1.76–1.84 Å, Sc–O 0.8 per nm² at 2.07 Å, Al–Ag 5.0 per nm² at 2.54–2.71 Å, Sc–Ag 1.7 per nm² at 3.01–3.42 Å, Sc–Cs 0.8 per nm² at 3.32 Å, Al–Cs 2.5 per nm² at 3.52–4.02 Å", "structure": {"cell_A": [[-6.575, 7.693, 0.0], [-9.002, -7.693, 0.0], [0.0, 0.0, 46.08]], "symbols": "Cs O Cs Ag Ag O O Ag Ag Cs O Cs Cs O Cs Ag Ag O O Ag Ag Cs O Cs Cs O Cs Ag Ag O O Ag Ag Cs O Cs Cs O Cs Ag Ag O O Ag Ag Cs O Cs Cs O Cs Ag Ag O O Ag Ag Cs O Cs Cs O Cs Ag Ag O O Ag Ag Cs O Cs Cs O Cs Ag Ag O O Ag Ag Cs O Cs Cs O Cs Ag Ag O O Ag Ag Cs O Cs Sc Al Al Al Sc Al Al Al Sc Al Al Al Sc Al Al Al Sc Al Al Al Sc Al Al Al Sc Al Al Al Sc Al Al Al Sc Al Al Al Sc Al Al Al Sc Al Al Al Sc Al Al Al Sc Al Al Al Sc Al Al Al Sc Al Al Al Sc Al Al Al Sc Al Al Al Sc Al Al Al Sc Al Al Al Sc Al Al Al", "substrate_atoms": 96, "positions_from_the_learned_potential_A": [[-10.71, -4.29, 6.78], [-10.1, -2.04, 8.01], [-5.16, 2.26, 8.49], [-10.12, -0.09, 8.56], [-8.24, -2.37, 8.73], [-2.35, 1.87, 9.21], [-5.17, 4.97, 9.53], [-9.51, -6.17, 10.06], [-14.19, -0.78, 10.18], [-11.48, -3.07, 10.49], [-6.43, 1.17, 10.87], [-3.69, 0.88, 12.01], [-6.32, 3.88, 12.1], [-3.59, 3.57, 13.19], [-7.52, 0.23, 13.65], [-12.61, -2.22, 13.94], [-10.72, -4.42, 13.94], [-12.61, -0.31, 14.69], [-8.84, -4.7, 14.7], [-10.73, -0.6, 15.44], [-8.84, -2.8, 15.45], [-4.92, 2.45, 15.73], [-8.85, -0.89, 16.19], [-13.93, -1.22, 17.32], [-9.94, -5.87, 17.32], [-6.02, 1.5, 18.44], [-9.95, -1.84, 18.91], [-6.03, 3.4, 19.19], [-4.14, 1.2, 19.2], [-6.03, 5.31, 19.94], [-2.26, 0.92, 19.95], [-13.16, -2.67, 20.7], [-11.27, -4.87, 20.7], [-7.34, 0.37, 20.98], [-11.28, -2.97, 21.45], [-8.51, -3.07, 22.63], [-11.17, -0.27, 22.61], [-8.42, -0.29, 23.95], [-3.2, 3.66, 23.95], [-9.67, -6.59, 24.26], [-14.31, -1.09, 24.44], [-9.65, -4.64, 24.84], [-12.4, -1.39, 25.11], [-9.47, 2.93, 27.76], [-4.93, 0.54, 27.87], [-9.92, -2.09, 26.27], [-5.66, 3.81, 28.9], [-6.1, 3.3, 26.17], [-9.5, 3.4, 6.78], [-8.89, 5.65, 8.01], [-6.37, -5.43, 8.49], [-2.33, -0.09, 8.56], [-7.02, 5.32, 8.73], [-10.14, 1.87, 9.21], [-6.39, -2.72, 9.53], [-8.29, 1.52, 10.06], [-6.41, -0.78, 10.18], [-3.69, -3.07, 10.49], [-7.65, -6.53, 10.87], [-11.48, 0.88, 12.01], [-7.53, -3.81, 12.1], [-11.38, 3.57, 13.19], [-8.74, -7.46, 13.65], [-4.82, -2.22, 13.94], [-9.5, 3.28, 13.94], [-4.82, -0.31, 14.69], [-7.62, 2.99, 14.7], [-2.94, -0.6, 15.44], [-7.62, 4.9, 15.45], [-12.71, 2.45, 15.73], [-1.06, -0.89, 16.19], [-6.14, -1.22, 17.32], [-8.73, 1.83, 17.32], [-13.81, 1.5, 18.44], [-2.16, -1.84, 18.91], [-7.24, -4.29, 19.19], [-11.93, 1.2, 19.2], [-7.25, -2.39, 19.94], [-10.05, 0.92, 19.95], [-5.37, -2.67, 20.7], [-10.05, 2.82, 20.7], [-15.13, 0.37, 20.98], [-3.49, -2.97, 21.45], [-7.36, 4.25, 22.52], [-3.4, -0.27, 22.56], [-7.24, 6.82, 23.72], [-4.63, -3.87, 24.1], [-8.86, 1.45, 24.97], [-6.55, -0.07, 24.79], [-8.95, 3.36, 25.76], [-4.76, 0.12, 25.77], [-7.83, -5.06, 25.71], [-12.39, 0.5, 26.02], [-2.17, -1.3, 26.25], [-12.51, 2.48, 26.47], [-6.18, -2.54, 27.0], [-4.07, 3.99, 39.23], [-5.78, -0.78, 39.29], [-6.3, 2.04, 39.3], [-3.59, 1.09, 39.29], [-1.88, 1.43, 36.87], [-4.66, 2.38, 36.93], [-4.14, -0.48, 36.93], [-11.39, -3.38, 36.93], [-5.23, 0.79, 34.57], [-12.5, -2.09, 34.57], [-2.98, 2.72, 34.57], [-5.75, 3.68, 34.57], [-4.06, 4.0, 32.28], [-5.8, -0.76, 32.24], [-6.31, 2.09, 32.15], [-3.57, 1.11, 32.22], [-1.93, 1.47, 29.9], [-4.64, 2.45, 29.73], [-4.1, -0.57, 29.94], [-11.4, -3.35, 29.82], [-8.57, 0.14, 39.23], [-10.28, -4.63, 39.29], [-10.8, -1.81, 39.3], [-8.09, -2.75, 39.29], [-6.38, -2.42, 36.87], [-9.16, -1.47, 36.93], [-8.64, -4.33, 36.93], [-6.89, 0.47, 36.93], [-9.73, -3.05, 34.57], [-8.0, 1.75, 34.57], [-7.48, -1.13, 34.57], [-10.25, -0.17, 34.57], [-8.57, 0.15, 32.25], [-10.31, -4.64, 32.2], [-10.84, -1.75, 32.19], [-8.12, -2.74, 32.25], [-6.42, -2.41, 30.08], [-9.18, -1.46, 29.87], [-8.67, -4.31, 29.8], [-6.9, 0.45, 29.79], [-3.03, -1.78, 39.23], [-11.32, 1.14, 39.29], [-5.26, -3.73, 39.3], [-9.12, 3.02, 39.29], [-7.42, 3.35, 36.87], [-10.19, 4.3, 36.93], [-9.68, 1.44, 36.93], [-7.92, 6.24, 36.93], [-10.77, 2.72, 34.57], [-2.46, -0.17, 34.57], [-8.52, 4.64, 34.57], [-4.71, -2.09, 34.57], [-3.06, -1.79, 32.29], [-11.34, 1.13, 32.18], [-5.28, -3.74, 32.25], [-9.12, 3.02, 32.16], [-7.44, 3.39, 29.82], [-10.28, 4.29, 29.84], [-9.72, 1.38, 29.79], [-7.92, 6.32, 29.95], [-7.53, -5.63, 39.23], [-6.82, 4.99, 39.29], [-0.76, 0.12, 39.3], [-13.62, -0.83, 39.29], [-11.92, -0.49, 36.87], [-14.7, 0.46, 36.93], [-5.18, 5.29, 36.93], [-12.42, 2.39, 36.93], [-6.26, 6.56, 34.57], [-6.96, -4.02, 34.57], [-13.02, 0.79, 34.57], [-9.21, -5.94, 34.57], [-7.54, -5.61, 32.25], [-6.84, 4.97, 32.18], [-0.79, 0.16, 32.22], [-13.61, -0.79, 32.21], [-11.97, -0.48, 29.84], [-14.75, 0.43, 29.8], [-5.2, 5.35, 29.8], [-12.44, 2.42, 29.77]], "relaxed_positions_A": [[-10.71, -4.29, 6.78], [-10.1, -2.04, 8.01], [-5.16, 2.26, 8.49], [-10.12, -0.09, 8.56], [-8.24, -2.37, 8.73], [-2.35, 1.87, 9.21], [-5.17, 4.97, 9.53], [-9.51, -6.17, 10.06], [-14.19, -0.78, 10.18], [-11.48, -3.07, 10.49], [-6.43, 1.17, 10.87], [-3.69, 0.88, 12.01], [-6.32, 3.88, 12.1], [-3.59, 3.57, 13.19], [-7.52, 0.23, 13.65], [-12.61, -2.22, 13.94], [-10.72, -4.42, 13.94], [-12.61, -0.31, 14.69], [-8.84, -4.7, 14.7], [-10.73, -0.6, 15.44], [-8.84, -2.8, 15.45], [-4.92, 2.45, 15.73], [-8.85, -0.89, 16.19], [-13.93, -1.22, 17.32], [-9.94, -5.87, 17.32], [-6.02, 1.5, 18.44], [-9.95, -1.84, 18.91], [-6.03, 3.4, 19.19], [-4.14, 1.2, 19.2], [-6.03, 5.31, 19.94], [-2.26, 0.92, 19.95], [-13.16, -2.67, 20.7], [-11.27, -4.87, 20.7], [-7.34, 0.37, 20.98], [-11.28, -2.97, 21.45], [-8.54, -3.11, 22.66], [-11.17, -0.4, 22.63], [-8.25, -0.37, 23.89], [-2.9, 3.38, 24.67], [-9.18, -6.34, 24.5], [-14.32, -1.02, 24.42], [-8.93, -4.48, 25.31], [-12.5, -1.36, 25.21], [-9.53, 2.91, 27.41], [-5.08, 0.6, 27.47], [-9.89, -1.57, 26.14], [-5.57, 3.83, 28.65], [-6.27, 3.56, 25.94], [-9.5, 3.4, 6.78], [-8.89, 5.65, 8.01], [-6.37, -5.43, 8.49], [-2.33, -0.09, 8.56], [-7.02, 5.32, 8.73], [-10.14, 1.87, 9.21], [-6.39, -2.72, 9.53], [-8.29, 1.52, 10.06], [-6.41, -0.78, 10.18], [-3.69, -3.07, 10.49], [-7.65, -6.53, 10.87], [-11.48, 0.88, 12.01], [-7.53, -3.81, 12.1], [-11.38, 3.57, 13.19], [-8.74, -7.46, 13.65], [-4.82, -2.22, 13.94], [-9.5, 3.28, 13.94], [-4.82, -0.31, 14.69], [-7.62, 2.99, 14.7], [-2.94, -0.6, 15.44], [-7.62, 4.9, 15.45], [-12.71, 2.45, 15.73], [-1.06, -0.89, 16.19], [-6.14, -1.22, 17.32], [-8.73, 1.83, 17.32], [-13.81, 1.5, 18.44], [-2.16, -1.84, 18.91], [-7.24, -4.29, 19.19], [-11.93, 1.2, 19.2], [-7.25, -2.39, 19.94], [-10.05, 0.92, 19.95], [-5.37, -2.67, 20.7], [-10.05, 2.82, 20.7], [-15.13, 0.37, 20.98], [-3.49, -2.97, 21.45], [-7.43, 4.45, 22.52], [-3.32, -0.15, 22.59], [-7.17, 7.17, 23.68], [-4.87, -4.49, 23.88], [-8.73, 1.49, 24.65], [-6.36, 0.09, 24.61], [-9.12, 3.38, 25.32], [-4.59, 0.72, 25.35], [-8.95, -5.56, 27.27], [-12.68, 0.39, 26.37], [-2.39, -1.26, 26.02], [-12.37, 2.27, 27.2], [-6.63, -2.89, 26.43], [-4.0, 4.04, 38.89], [-5.71, -0.73, 38.95], [-6.22, 2.09, 38.96], [-3.51, 1.14, 38.95], [-1.81, 1.48, 36.53], [-4.58, 2.43, 36.58], [-4.07, -0.43, 36.59], [-11.31, -3.33, 36.58], [-5.16, 0.84, 34.22], [-12.43, -2.04, 34.22], [-2.9, 2.77, 34.22], [-5.67, 3.73, 34.22], [-3.98, 4.06, 31.92], [-5.73, -0.71, 31.88], [-6.22, 2.13, 31.83], [-3.48, 1.17, 31.86], [-1.86, 1.52, 29.51], [-4.61, 2.44, 29.39], [-4.07, -0.49, 29.53], [-11.31, -3.28, 29.5], [-8.5, 0.19, 38.89], [-10.21, -4.58, 38.95], [-10.73, -1.76, 38.96], [-8.01, -2.7, 38.95], [-6.31, -2.37, 36.53], [-9.08, -1.42, 36.58], [-8.57, -4.28, 36.59], [-6.81, 0.52, 36.58], [-9.66, -3.0, 34.22], [-7.92, 1.8, 34.22], [-7.41, -1.08, 34.22], [-10.17, -0.12, 34.22], [-8.49, 0.21, 31.91], [-10.21, -4.59, 31.83], [-10.74, -1.73, 31.9], [-8.02, -2.7, 31.91], [-6.35, -2.36, 29.7], [-9.12, -1.44, 29.58], [-8.63, -4.18, 29.46], [-6.9, 0.48, 29.4], [-2.96, -1.73, 38.89], [-11.25, 1.19, 38.95], [-5.19, -3.68, 38.96], [-9.05, 3.07, 38.95], [-7.35, 3.4, 36.53], [-10.12, 4.35, 36.58], [-9.6, 1.49, 36.59], [-7.85, 6.29, 36.58], [-10.69, 2.77, 34.22], [-2.39, -0.12, 34.22], [-8.44, 4.69, 34.22], [-4.64, -2.04, 34.22], [-2.98, -1.73, 31.92], [-11.25, 1.18, 31.84], [-5.2, -3.68, 31.89], [-9.05, 3.07, 31.86], [-7.38, 3.4, 29.53], [-10.21, 4.39, 29.47], [-9.63, 1.36, 29.46], [-7.88, 6.33, 29.58], [-7.46, -5.58, 38.89], [-6.75, 5.04, 38.95], [-0.69, 0.17, 38.96], [-13.55, -0.78, 38.95], [-11.85, -0.44, 36.53], [-14.62, 0.51, 36.58], [-5.1, 5.34, 36.59], [-12.35, 2.44, 36.58], [-6.19, 6.61, 34.22], [-6.89, -3.97, 34.22], [-12.94, 0.84, 34.22], [-9.14, -5.89, 34.22], [-7.41, -5.6, 31.74], [-6.77, 5.02, 31.85], [-0.7, 0.2, 31.82], [-13.53, -0.77, 31.9], [-11.91, -0.46, 29.59], [-14.72, 0.43, 29.21], [-5.14, 5.42, 29.43], [-12.36, 2.43, 28.95]], "largest_force_eV_per_A": 0.036}, "notes_on_the_results": {"known_limit": "An outer plane is only partly filled on CsAgO(101) (which keeps Cs of a plane of Cs₂). Such a face's bare levels may be far from a real surface's, and so may the line-up where the crystals hardly bond. The crystals have begun to react or mix, which the values include, where atoms have lost at least half of their shortest bonds to their own crystal and are bonded to the other: 3 Ag of CsAgO (from O to Al) and 2 O of CsAgO (from Ag to Al). Against measurements of liquid metals on crystals with a gap, this method's works of separation did worse than predicting no change. They are those of ideal, clean faces, and can be many times the measured ones, above all on diamond, SiC and nitrides. Where a line on other endings gives only their values, their warnings weren't printed. Such an ending may have a field, charge in its bands, next to no gap or rearranged atoms, as about half of those in a test of junctions did. Our DFT code often warns that a k-mesh, which is shifted off Γ, lacks the crystal's symmetry. For 107 bulk crystals with that warning, the HSE06 gaps were within 0.1 eV of VASP's. Its effect on the slabs is untested.", "warnings": ["The interface has rearranged, moving an atom of Ag in CsAgO by 3.3 Å. The work includes that, and another search could end elsewhere."]}, "run_times": ["structure search with the learned potential PET-MAD and D3 (176 atoms): 405 s on 16 vCPUs (AMD EPYC).", "r²SCAN+rVV10 potentials and edges of a bulk crystal in our DFT code (12 atoms): 8 s on 16 vCPUs (AMD EPYC).", "HSE06 band edges of a bulk crystal in our DFT code (12 atoms): 19 s on 16 vCPUs (AMD EPYC).", "r²SCAN+rVV10 relaxation of a slab in our DFT code, 5 runs (80 to 176 atoms): 56 to 805 s each on 16 vCPUs (AMD EPYC, Intel Xeon).", "r²SCAN+rVV10 single point of a slab in our DFT code, 2 runs (176 atoms): 267 to 520 s each on 60 vCPUs (AMD EPYC).", "r²SCAN+rVV10 single point of a slab in our DFT code, 3 runs (80 to 96 atoms): 34 to 163 s each on 16 vCPUs (AMD EPYC, Intel Xeon)."]}